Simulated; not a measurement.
{"formula": "Ca5Ti2N6", "space_group": "P-1", "property": "band gap", "method": {"name": "HSE06, without phonons or spin–orbit coupling, but for the values that name the coupling", "program": "dft", "known_error": "In our tests on 150 semiconductors to which it gave 1 to 4 eV, HSE06 missed the measured gap by 0.3 eV on average, and was up to about 1 eV too narrow in ionic ones."}, "notes": ["HSE06's band edges were sought on its k-mesh, at points where the ground state's bands lie at or near their edges, and where its own levels pointed to a narrower gap. So a place that symmetry doesn't fix is usually taken from those bands, and is only rough.", "Coordinates of k are in the reciprocal axes of the conventional cell."], "caution": "The crystal's structure or ground state is in some doubt; see the notes after the results.", "structure": {"cell": {"a": 6.005, "b": 8.882, "c": 8.777, "alpha": 108.3, "beta": 109.64, "gamma": 102.81}, "sites": [["Ca", "2i", -0.0624, 0.0141, 0.1731], ["Ca", "2i", 0.0436, 0.4226, 0.3174], ["Ca", "2i", 0.1923, 0.3974, 0.9569], ["Ca", "2i", 0.2049, 0.8843, 0.476], ["Ca", "2i", 0.3732, 0.8711, 0.1082], ["Ti", "2i", 0.4227, 0.2954, 0.6308], ["Ti", "2i", 0.5316, 0.7291, 0.7334], ["N", "2i", 0.2417, 0.1656, 0.714], ["N", "2i", 0.136, 0.2185, 0.0889], ["N", "2i", 0.3368, 0.837, 0.8136], ["N", "2i", 0.3092, 0.4865, 0.626], ["N", "2i", 0.2237, 0.6462, 0.2175], ["N", "2i", 0.3734, 0.1361, 0.3989]], "relaxed_in": "r²SCAN", "starting_structure": "a guess, made by putting other elements into another crystal's structure, and relaxing or resizing it with learned potentials"}, "values": {"band_gap_eV": 2.87, "gap_type": "indirect", "valence_top_at": "near k = (0.5, −0.26, 0.2)", "conduction_bottom_at": "Γ", "least_direct_gap_eV": 3.03, "least_direct_gap_at": "Γ", "band_gap_with_spin_orbit_eV": 2.87}, "ground_state": {"method": "r²SCAN", "program": "dft", "energy_above_hull_meV_per_atom": 10, "band_gap_eV": 2.32, "magnetic_order": "none"}, "notes_on_the_results": {"notes": ["Spin–orbit coupling doesn't change the gap in r²SCAN on this structure, and so is taken not to change HSE06's.", "The remaining notes are on the crystal's structure and ground state.", "The crystal's relaxation moved far from the starting structure."]}, "run_times": {"this_property": ["HSE06 single point with band energies (26 atoms, 36 k-points, bands at 7 k-points): 48 s on 32 vCPUs (AMD EPYC).", "r²SCAN+SOC single point with band energies (26 atoms, 36 k-points, with a search for the band edges over many further k-points): 42 s on 16 vCPUs (AMD EPYC).", "Together these used 37 vCPU-minutes.", "Of these, the runs added for a study of the band edges with spin–orbit coupling (methods run: r²SCAN+SOC) used 11 vCPU-minutes.", "A calculation may also rest on runs that weren't added for it."]}}